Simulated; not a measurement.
{"reaction": "HfCpCl3 + Si(NH2)(OSiH3)3 → Hf(NHSi(OSiH3)3)Cl3 + CpH", "site": "Si(NH2)(OSiH3)3 stands for an amino group on oxide. The surface is silicon oxynitride.", "what": "Exchange. It breaks Hf–C and H–N, and makes Hf–N and H–C.", "abbreviations": {"CpH": "cyclopentadiene, C5H6", "Cp": "cyclopentadienyl, C5H5"}, "about": "In area-selective deposition, unwanted growth often starts at a few sites or flaws of the surface that should stay bare. This is one first reaction at such a site, of a precursor, a fragment of one, an inhibitor, a co-reactant or a by-product. The second reactant is a small molecule that stands for one site of a surface, and its other groups only cap the bonds that would go on into the solid. It's free in the gas, so it lacks the solid's stiffness, crowding and neighbouring sites, and a cap that bends round and binds can set a value or a trend. Each molecule is taken as a monomer, though some dimerise, as many of Al's do. The entropies and rates are those of two free molecules, so they don't give a chance of sticking to a surface. The reaction was listed by rule, so the same pair may react faster in another way, and its molecules may never have been made. A complex may be held by a cap, and needn't be the lowest. Formulas show which atoms were joined at the start, and no multiple bonds.", "method": {"program": "PySCF 2.15.1, in Gaussian basis sets with density fitting. Elements beyond Kr have scalar-relativistic core potentials, and lighter ones no relativity.", "search": "The learned potential OrbMol-v2 searched each molecule's shapes, conformers and spins. It sought the path from random guesses with the bonds half made, and by drawing the free molecules together, and followed each saddle down on both sides. Isomers of one complex are taken to interconvert freely.", "structures": "The lowest few forms of each molecule and the lowest path's saddles were relaxed in ωB97X-D3(BJ), in def2-TZVP with def2-SVP on C and H. So were that path's intermediates, and the reactants' complex and the deepest one where the potential binds them by over 34 kJ/mol, in one whole spin. That functional also gave the harmonic vibrations (by finite differences), the dipoles, the Mayer bond orders and the Hirshfeld charges, whose free atoms are spherical, spin-restricted Hartree–Fock ones.", "energies": "Single points on those structures in def2-TZVPD, with no counterpoise correction. ωB97M-V is the main method, and each molecule has the spin that is lowest in it. Open shells are unrestricted, and so is a singlet saddle, pair's complex or molecule with a partly filled d shell, where ωB97X-D3(BJ) finds that lower. Those states were tested for stability only in that functional, from which the others start. The d⁰ molecules of Cr, Ru and Os were tested too, unless a doubt says otherwise, but are taken as open shells only where all four functionals prefer that by 8 kJ/mol or more, since exact exchange favours it. Other singlet molecules are restricted and untested. r²SCAN has no exact exchange, and usually puts barriers too low. Spin–orbit coupling is left out, but for the levels of free O, OH and halogen atoms, which are from separate first-order PBE0 runs in our DFT code.", "thermal_terms": "Ideal gases at 1 bar, of rigid rotors with unscaled harmonic vibrations, each in one conformer. The entropy of modes under about 100 cm⁻¹ is damped by Grimme's formula. All the methods share these terms.", "rates": "Transition-state theory from the free reactants over each saddle, with Eckart's tunnelling. That is in series with their meeting, as hard spheres 5 Å across, and with the products' parting, by detailed balance with such a meeting (or for a single product, with its falling apart at kT/h). They're forward rates, in the limit of high pressure, with any complex in a steady state. An error of 10 kJ/mol changes one eightfold at 300 °C. The shared entropies' error can be tenfold too, and isn't in the spread."}, "known_errors": ["Against measurements on small molecules, ωB97M-V missed three of our five marks. Its reaction enthalpies are off by 7 kJ/mol on average (8%) in 27 cases with no transition metal, which passed, and by 20 (24%) in 14 with one, which missed. Its 16 rates of abstraction are off threefold on average, which passed. Its 12 other rates are off twentyfold, and their changes between like cases by 106%, which missed. The worst are its only two of transition metals: Ti(NMe2)4 with NH3 is ten million times too slow, for no known reason, and Fe(CO)4 with H2, which changes spin, 20,000 times too fast. Its 20 activation energies are off by 7 kJ/mol (42%), which missed. In that order CCSD(T), which lacks that Ti case, is off by 6%, 16%, elevenfold, eightfold and 21%. Four more cases have no calculated rate. Nearly all the rates are of silanes and germanes, and none is of Mo, W, Ru, Rh or Ir, nor of an exchange between centres, a silylation, an addition to an oxo or a transfer of O.", "In 47 random cases with a rate, most of them small, a separate search from other random starts gave one over ten times higher in 1 (2%), by 300,000 times, and over ten times lower in 2.", "DFT refines only the potential's lowest saddle for a stage, unless that fails. ", "No site's model was checked against a measurement on a surface. So a small difference between two sites may be chance."], "molecules": {"HfCpCl3": {"spin": "singlet", "reacting_bonds": ["Hf–C 2.47 Å, order 0.37; summed over that group's 5 donor atoms, 1.82"], "charges_e": ["Hf +0.56"], "dipole_D": 4.32, "symmetry_number": 1}, "Si(NH2)(OSiH3)3": {"spin": "singlet", "reacting_bonds": ["H–N 1.01 Å, order 0.93"], "dipole_D": 1.16, "symmetry_number": 1}, "Hf(NHSi(OSiH3)3)Cl3": {"spin": "singlet", "reacting_bonds": ["Hf–N 2.05 Å, order 1.00"], "charges_e": ["Hf +0.65"], "dipole_D": 3.83, "symmetry_number": 1}, "CpH": {"spin": "singlet", "reacting_bonds": ["H–C 1.11 Å, order 0.92"], "dipole_D": 0.49, "symmetry_number": 2}}, "reaction_enthalpy_at_298_K_kJ_mol": {"ωB97M-V": 43.6, "PW6B95-D3(BJ)": 45.7, "PBE0-D3(BJ)": 47.3, "r²SCAN-D4": 44.9, "range": "3.7 kJ/mol, 8% of their mean size", "signs": "agree"}, "of_which_zero_point_kJ_mol": -2.9, "reaction_entropy_at_298_K_J_mol_K": -38.0, "ωB97M-V_reaction_free_energy_at_1_bar_kJ_mol": {"100 °C": 58.0, "200 °C": 62.1, "300 °C": 66.3, "400 °C": 70.6}, "paths": [{"whole_spin": "singlet", "tries": 200, "path": "The lowest found. A lower one may exist.", "stages": [{"saddle_between": "the reactants' complex and the products' complex, by descents on the potential, whose saddle is like this one", "imaginary_mode_cm-1": "1250i", "enthalpy_over_the_free_reactants_at_298_K_kJ_mol": {"ωB97M-V": 77.4, "PW6B95-D3(BJ)": 73.2, "PBE0-D3(BJ)": 69.7, "r²SCAN-D4": 66.3, "range": "11.1 kJ/mol, 15% of their mean size", "signs": "agree"}, "of_which_zero_point_kJ_mol": -7.3, "entropy_at_298_K_J_mol_K": -252.0, "parting": ["Hf–C 2.57 Å, order 0.43; summed over that group's 5 donor atoms, 0.70", "H–N 1.42 Å, order 0.30"], "forming": ["Hf–N 2.19 Å, order 0.72", "H–C 1.34 Å, order 0.54"], "other_bonds_between_the_two": ["Hf–O 2.34 Å, order 0.29"], "charge_on_the_first_reactants_atoms_e": -0.05, "structure_Å": "Hf 0.00 0.00 0.00; C 1.50 -1.54 -1.39; H 1.00 -2.37 -0.88; C 2.77 -1.05 -1.07; H 3.33 -1.29 -0.16; C 3.12 -0.06 -2.05; H 4.12 0.36 -2.18; C 2.10 -0.12 -3.09; H 2.09 0.49 -3.99; C 1.11 -0.98 -2.67; H 0.18 -1.20 -3.20; Cl 1.00 -1.03 1.87; Cl -1.22 1.55 1.34; Cl -1.77 -1.42 -0.73; N 1.41 1.55 -0.63; H 2.40 0.84 -1.36; H 1.92 2.02 0.12; Si 0.39 2.48 -1.62; O -0.82 1.35 -1.73; Si -2.27 1.28 -2.58; H -2.34 2.56 -3.33; H -3.39 1.16 -1.64; H -2.20 0.14 -3.53; O 0.97 2.82 -3.09; Si 0.95 4.18 -4.02; H 1.81 5.23 -3.40; H 1.49 3.81 -5.35; H -0.44 4.69 -4.15; O -0.15 3.86 -0.98; Si -1.49 4.56 -0.31; H -2.68 3.72 -0.57; H -1.28 4.76 1.14; H -1.66 5.88 -0.97"}], "lowest_complexes_found": [{"what": "the reactants' complex", "enthalpy_over_the_free_reactants_at_298_K_kJ_mol": {"ωB97M-V": -99.4, "PW6B95-D3(BJ)": -106.7, "PBE0-D3(BJ)": -87.0, "r²SCAN-D4": -78.6, "range": "28.1 kJ/mol, 30% of their mean size", "signs": "agree"}, "entropy_at_298_K_J_mol_K": -269.5, "parting": ["Hf–C 2.49 Å, order 0.40; summed over that group's 5 donor atoms, 1.91", "H–N 1.01 Å, order 0.88"], "forming": ["Hf–N 2.39 Å, order 0.51", "H–C 3.11 Å, order 0.00"], "other_bonds_between_the_two": ["Hf–O 2.37 Å, order 0.24"], "charge_on_the_first_reactants_atoms_e": -0.15}]}], "rates": {"°C": [100, 200, 300, 400], "log10_rate_constant_cm3_per_molecule_and_s": {"ωB97M-V": [-29.9, -27.6, -26.0, -24.8], "PW6B95-D3(BJ)": [-29.3, -27.1, -25.6, -24.5], "PBE0-D3(BJ)": [-28.9, -26.7, -25.3, -24.2], "r²SCAN-D4": [-28.4, -26.4, -25.0, -24.0], "range": [1.5, 1.2, 1.0, 0.8]}, "ωB97M-V_log10_chance_per_collision": [-20.2, -17.9, -16.4, -15.3], "ωB97M-V_limited_at_300_°C_by": "a saddle", "ωB97M-V_tunnelling_factor_at_the_highest_saddle": [3.0, 1.9, 1.6, 1.4]}, "doubts": ["Some of these results are doubtful; see the notes after them."], "notes_on_the_results": {"doubts": ["In the product the new group has bent back and binds the metal again (Hf–O 2.31 Å, order 0.30), which lowers its enthalpy and entropy. A surface may not allow that, unless it's by a neighbouring group of the site itself.", "The highest saddle is also held by another of the model's groups (Hf–O 2.34 Å, order 0.29). Unless that is a neighbouring group of the site itself, a surface may not offer it, so the saddle may lie too low."]}, "run_times": ["search over shapes, conformers and spins, with the learned potential OrbMol-v2, 4 runs (11 to 22 atoms): 20 to 78 s each on 4 vCPUs (AMD EPYC, Intel Xeon).", "ωB97X-D3(BJ) relaxations and vibrations, and single points in four functionals, in PySCF (14 atoms): 1,043 s on 8 vCPUs (AMD EPYC).", "ωB97X-D3(BJ) relaxations and vibrations, and single points in four functionals, in PySCF (19 atoms): 1,183 s on 16 vCPUs (AMD EPYC).", "ωB97X-D3(BJ) relaxations and vibrations, and single points in four functionals, in PySCF (22 atoms): 3,690 s on 32 vCPUs (AMD EPYC).", "ωB97X-D3(BJ) relaxations and vibrations, and single points in four functionals, in PySCF (11 atoms): 154 s on 4 vCPUs (AMD EPYC).", "search for a reaction's path, with the learned potential OrbMol-v2, 2 runs (33 atoms): 1,617 to 2,426 s each on 16 vCPUs (AMD EPYC).", "ωB97X-D3(BJ) saddle search and vibrations, and single points in four functionals, in PySCF (33 atoms): 7,884 s on 32 vCPUs (Intel Xeon).", "ωB97X-D3(BJ) relaxation of a complex, its vibrations, and single points in four functionals, in PySCF (33 atoms): 10,546 s on 32 vCPUs (AMD EPYC)."]}